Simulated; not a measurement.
{"subject": "Diffusion of Ru's own atoms along the (21-31) twin boundary of Ru (hcp)", "series": ["Solutes and the host's own atoms diffusing along the (21-31) twin boundary of Ru (hcp), in which the moving element changes", "Diffusion of the host's own atoms along grain boundaries of Ru (hcp), in which the boundary changes", "Diffusion of the host's own atoms along the (21-31) twin boundary of metals, in which the host changes"], "method": "Plane-wave PAW r²SCAN, at a cutoff of 450 eV, with no spin–orbit coupling, zero-point energy, tunnelling or entropy. The periodic cell has 168 sites and one defect, 8.9 Å from its images. Its size is fixed, as are the atoms at its second boundary, 12.4 Å away. The perfect crystal's cell has 96 sites, and meshes that are about as dense. A learned potential proposed the defect's forms and the hops between them, some of several atoms at once, within about 4.5 Å of the boundary. An optimiser of ours then relaxed on r²SCAN's forces the forms that might be lowest, and the forms and saddles of the lowest routes, aiming at 0.03 eV/Å, on 4 k-points and with a Gaussian smearing of 0.25 eV. Those runs had no spin. Hops in which atoms pass from site to site in a ring round the cell were left out. Each relaxed hop was traced from end to end, in steps that move no atom by more than about 1 Å, so a short one may have no points but its ends and its top. No frequencies were calculated. Each energy is a single point on 25 k-points, with a search for lower electronic states, extrapolated from a smearing of 0.15 eV. There the program solves a few k-points and interpolates to the rest, and the search's trials take a coarser mesh. The other methods are such single points on r²SCAN's deciding structures, on 25 k-points, scaled to their own volume of Ru: PBEsol (360 eV, lengths × 0.9954) and RPBE (360 eV, lengths × 1.0116). Lengths, charges and moments are r²SCAN's. A route is a chain of hops that carries the defect on without end, at least partly along the named direction, and its migration barrier is its highest point over that defect's lowest form. An activation energy adds the cost of forming that defect, with the host's atoms taken from or given to the perfect crystal.", "known_errors": "In random cases without a gap, a second search, twice as hard and on another potential, changed the easiest direction's value by 0.03 eV on average (2% of the mean value), and by over 0.1 eV in 4 of 32, and the other direction's by 0.02 eV on average (1% of the mean value), and by over 0.1 eV in 3 of 32. In tests, mostly of metals' grain boundaries, a new search in a cell of about twice the area changed the easiest direction's value by 0.15 eV on average (8% of the mean value), and by over 0.1 eV in 7 of 12, and the other direction's by 0.13 eV on average (6% of the mean value), and by over 0.1 eV in 3 of 11. One ordered boundary or interface at 0 K isn't a real one, which is more disordered and has many routes.", "lab_check": "This sort missed its lab check, of activation energies in metals. Differences between guests in one metal were off by 0.41 eV, or 148% of their measured size. Differences between metals' self-diffusion were off by 0.50 eV, or 54% of their measured size. Most guests' measurements are of the triple product, which includes segregation, and were compared with the route's top over the guest in the perfect crystal. The median of three of our higher-energy boundaries stood for a polycrystal. Each was taken in its easiest direction, though a real polycrystal needs the harder ones too.", "clean_boundary": {"method": "r²SCAN", "crystal": "hcp", "disorientation_deg": 31.92, "energy_J_m2": 1.965, "excess_volume_A": 0.3, "work_of_separation_J_m2": 5.08, "roomiest_hole_radius_A": 2.09, "roomiest_hole_radius_in_the_bulk_A": 1.89, "repeat_in_coincidence_cells": 1, "found_by": "A search of 1,665 trials on interatomic potentials, ranked by the learned PET-MAD, varied the grains' slide, the boundary's number of atoms and its repeat, at the crystal's composition. r²SCAN relaxed the lowest candidates, and this is the lowest of those that ended soundly, or the simplest that ties with it."}, "in_the_perfect_crystal": [{"defect": "the Ru vacancy", "searched": {"PET-MAD": {"starts": 5, "forms": 1, "paths": 2}, "r²SCAN": {"forms": 1, "paths": 1}}, "forms": [{"form": "A", "emptiest_Ru_site_before_it_was_emptied": {"neighbours_A": {"Ru": [2.64, 2.64, 2.64, 2.64, 2.64, 2.64, 2.7, 2.7, 2.7, 2.7, 2.7, 2.7]}, "next_atom_beyond_those_A": 3.78, "Voronoi_volume_A3": 13.5}, "nearest_atom_to_that_site_now_A": 2.61, "over_the_lowest_form_eV": {"r²SCAN": 0.0}}], "formation_energy_eV": {"r²SCAN": 2.89, "PBEsol": 3.11, "RPBE": 2.72}, "main_hops": [{"hop": 1, "between_forms": ["A", "A"], "atoms_that_move_A": [["Ru", 2.68]], "Ru_at_the_top": {"neighbours_A": {"Ru": [2.39, 2.44, 2.44, 2.55, 2.8, 2.81, 2.81, 2.81]}, "next_atom_beyond_those_A": 3.48, "Voronoi_volume_A3": 16.7, "Bader_charge_e": 0.09}, "top_over_its_two_ends_eV": {"r²SCAN": [2.38, 2.38]}, "top_over_the_lowest_form_eV": {"r²SCAN": 2.38}}], "lowest_route_in_any_direction": {"hops_in_a_repeat": 1, "repeat_A": 2.7, "highest_hop": 1, "migration_barrier_eV": {"r²SCAN": 2.38, "PBEsol": 2.45, "RPBE": 2.19}}}, {"defect": "the Ru interstitial", "searched": {"PET-MAD": {"starts": 44, "forms": 4, "paths": 375}, "r²SCAN": {"forms": 3, "paths": 1, "further_tops_looked_at": 5}}, "forms": [{"form": "A", "Ru_atom_farthest_off_a_site": {"neighbours_A": {"Ru": [2.11, 2.21, 2.33, 2.38, 2.56, 2.64, 2.7, 2.8]}, "next_atom_beyond_those_A": 3.2, "Voronoi_volume_A3": 12.1, "from_the_nearest_Ru_site_A": 1.08, "Bader_charge_e": -0.03}, "host_atoms_well_off_their_sites": 2, "over_the_lowest_form_eV": {"r²SCAN": 0.0}}, {"form": "C", "Ru_atom_farthest_off_a_site": {"neighbours_A": {"Ru": [2.13, 2.13, 2.13]}, "next_atom_beyond_those_A": 2.67, "Voronoi_volume_A3": 11.5, "from_the_nearest_Ru_site_A": 1.56, "Bader_charge_e": 0.01}, "host_atoms_well_off_their_sites": 1, "over_the_lowest_form_eV": {"r²SCAN": 0.62}}], "formation_energy_eV": {"r²SCAN": 8.69, "PBEsol": 9.16, "RPBE": 8.13}, "main_hops": [{"hop": 1, "between_forms": ["A", "A"], "atoms_that_move_A": [["Ru", 0.69]], "Ru_at_the_top": {"neighbours_A": {"Ru": [2.11, 2.21, 2.33, 2.38, 2.56, 2.64, 2.7, 2.8]}, "next_atom_beyond_those_A": 3.2, "Voronoi_volume_A3": 12.1, "Bader_charge_e": -0.03}, "top": "Its higher end, as no barrier was found between the two.", "top_over_its_two_ends_eV": {"r²SCAN": [0.0, 0.0]}, "top_over_the_lowest_form_eV": {"r²SCAN": 0.0}}], "lowest_route_in_any_direction": {"hops_in_a_repeat": 6, "repeat_A": 12.79, "highest_hop": 1, "migration_barrier_eV": {"r²SCAN": 0.0, "PBEsol": 0.0, "RPBE": 0.0}}}], "at_the_boundary": [{"defect": "the Ru vacancy", "searched": {"PET-MAD": {"starts": 52, "forms": 26, "paths": 153}, "r²SCAN": {"forms": 7, "paths": 4, "further_tops_looked_at": 4}}, "forms": [{"form": "A", "emptiest_Ru_site_before_it_was_emptied": {"height_A": 1.34, "neighbours_A": {"Ru": [2.33, 2.57, 2.59, 2.59, 2.59, 2.6, 2.64, 2.67, 2.72, 2.83]}, "next_atom_beyond_those_A": 3.66, "Voronoi_volume_A3": 13.8}, "nearest_atom_to_that_site_now_A": 2.08, "over_the_lowest_form_eV": {"r²SCAN": 0.0}}, {"form": "B", "emptiest_Ru_site_before_it_was_emptied": {"height_A": 0.91, "neighbours_A": {"Ru": [2.33, 2.6, 2.62, 2.63, 2.65, 2.65, 2.66, 2.7, 2.71, 2.79]}, "next_atom_beyond_those_A": 3.33, "Voronoi_volume_A3": 14.2}, "nearest_atom_to_that_site_now_A": 2.1, "over_the_lowest_form_eV": {"r²SCAN": 0.05}}, {"form": "C", "emptiest_Ru_site_before_it_was_emptied": {"height_A": 1.69, "neighbours_A": {"Ru": [2.47, 2.57, 2.58, 2.6, 2.6, 2.6, 2.61, 2.65, 2.67, 2.7, 2.91]}, "next_atom_beyond_those_A": 3.65, "Voronoi_volume_A3": 13.3}, "nearest_atom_to_that_site_now_A": 2.25, "over_the_lowest_form_eV": {"r²SCAN": 0.41}}, {"form": "D", "emptiest_Ru_site_before_it_was_emptied": {"height_A": 0.57, "neighbours_A": {"Ru": [2.47, 2.59, 2.6, 2.6, 2.64, 2.66, 2.71, 2.72, 2.72, 2.79]}, "next_atom_beyond_those_A": 3.33, "Voronoi_volume_A3": 14.7}, "nearest_atom_to_that_site_now_A": 2.32, "over_the_lowest_form_eV": {"r²SCAN": 0.42}}, {"form": "E", "emptiest_Ru_site_before_it_was_emptied": {"height_A": 1.4, "neighbours_A": {"Ru": [2.43, 2.57, 2.6, 2.6, 2.6, 2.61, 2.64, 2.66, 2.69, 2.74]}, "next_atom_beyond_those_A": 3.73, "Voronoi_volume_A3": 13.9}, "nearest_atom_to_that_site_now_A": 2.31, "over_the_lowest_form_eV": {"r²SCAN": 0.69}}, {"form": "F", "emptiest_Ru_site_before_it_was_emptied": {"height_A": 1.4, "neighbours_A": {"Ru": [2.43, 2.57, 2.6, 2.6, 2.6, 2.61, 2.64, 2.66, 2.69, 2.74]}, "next_atom_beyond_those_A": 3.73, "Voronoi_volume_A3": 13.9}, "nearest_atom_to_that_site_now_A": 1.56, "host_atoms_well_off_their_sites": 1, "over_the_lowest_form_eV": {"r²SCAN": 0.69}}, {"form": "G", "emptiest_Ru_site_before_it_was_emptied": {"height_A": 1.4, "neighbours_A": {"Ru": [2.43, 2.57, 2.6, 2.6, 2.6, 2.61, 2.64, 2.66, 2.69, 2.74]}, "next_atom_beyond_those_A": 3.73, "Voronoi_volume_A3": 13.9}, "nearest_atom_to_that_site_now_A": 1.49, "host_atoms_well_off_their_sites": 2, "over_the_lowest_form_eV": {"r²SCAN": 0.8}}], "formation_energy_eV": {"r²SCAN": 1.42, "PBEsol": 1.5, "RPBE": 1.31}, "main_hops": [{"hop": 1, "between_forms": ["A", "B"], "atoms_that_move_A": [["Ru", 1.84]], "Ru_at_the_top": {"height_A": 0.35, "neighbours_A": {"Ru": [2.59, 2.64, 2.66, 2.68, 2.9, 2.97, 2.98, 3.1, 3.11, 3.14]}, "next_atom_beyond_those_A": 3.28, "Voronoi_volume_A3": 17.9, "Bader_charge_e": 0.09, "moment_muB": 1.04}, "top_over_its_two_ends_eV": {"r²SCAN": [0.53, 0.48]}, "top_over_the_lowest_form_eV": {"r²SCAN": 0.53}}, {"hop": 2, "between_forms": ["B", "G"], "atoms_that_move_A": [["Ru", 1.45], ["Ru", 1.11]], "Ru_at_the_top": {"height_A": 0.51, "neighbours_A": {"Ru": [2.5, 2.58, 2.6, 2.64, 2.64, 2.9, 2.98]}, "next_atom_beyond_those_A": 3.21, "Voronoi_volume_A3": 16.8, "Bader_charge_e": 0.07}, "top_over_its_two_ends_eV": {"r²SCAN": [0.91, 0.16]}, "top_over_the_lowest_form_eV": {"r²SCAN": 0.96}}, {"hop": 3, "between_forms": ["G", "F"], "atoms_that_move_A": [["Ru", 1.34], ["Ru", 1.3], ["Ru", 1.24]], "Ru_at_the_top": {"height_A": 0.76, "neighbours_A": {"Ru": [2.44, 2.5, 2.51, 2.6, 2.63, 2.75, 2.75, 2.96]}, "next_atom_beyond_those_A": 3.1, "Voronoi_volume_A3": 15.0, "Bader_charge_e": -0.03, "moment_muB": 0.03}, "top_over_its_two_ends_eV": {"r²SCAN": [0.23, 0.33]}, "top_over_the_lowest_form_eV": {"r²SCAN": 1.03}}, {"hop": 4, "between_forms": ["F", "A"], "atoms_that_move_A": [["Ru", 2.56], ["Ru", 1.32]], "Ru_at_the_top": {"height_A": 0.98, "neighbours_A": {"Ru": [2.38, 2.4, 2.44, 2.66, 2.7, 2.96, 3.0]}, "next_atom_beyond_those_A": 3.36, "Voronoi_volume_A3": 16.8, "Bader_charge_e": 0.06}, "top_over_its_two_ends_eV": {"r²SCAN": [0.36, 1.05]}, "top_over_the_lowest_form_eV": {"r²SCAN": 1.05}}], "lowest_route_along_[-12-1-3]": {"hops_in_a_repeat": 4, "repeat_A": {"[-12-1-3]": 1.43, "normal to [-12-1-3]": 6.17}, "highest_hop": 4, "migration_barrier_eV": {"r²SCAN": 1.05, "PBEsol": 1.1, "RPBE": 0.99}}, "lowest_route_along_the_normal_to_[-12-1-3]": {"hops_in_a_repeat": 4, "repeat_A": {"[-12-1-3]": 1.43, "normal to [-12-1-3]": 6.17}, "highest_hop": 4, "migration_barrier_eV": {"r²SCAN": 1.05, "PBEsol": 1.1, "RPBE": 0.99}}}, {"defect": "the Ru interstitial", "searched": {"PET-MAD": {"starts": 194, "forms": 11, "paths": 73}, "r²SCAN": {"forms": 7, "paths": 1, "further_tops_looked_at": 6}}, "forms": [{"form": "A", "Ru_atom_farthest_off_a_site": {"height_A": 0.46, "neighbours_A": {"Ru": [2.3, 2.36, 2.38, 2.46, 2.48, 2.5, 2.66, 2.81, 2.82]}, "next_atom_beyond_those_A": 3.24, "Voronoi_volume_A3": 12.9, "from_the_nearest_Ru_site_A": 1.95, "Bader_charge_e": 0.02}, "host_atoms_well_off_their_sites": 1, "over_the_lowest_form_eV": {"r²SCAN": 0.0}}, {"form": "B", "Ru_atom_farthest_off_a_site": {"height_A": 0.19, "neighbours_A": {"Ru": [2.32, 2.44, 2.46, 2.53, 2.54, 2.59, 2.61, 2.76, 2.77]}, "next_atom_beyond_those_A": 3.41, "Voronoi_volume_A3": 13.7, "from_the_nearest_Ru_site_A": 1.56, "Bader_charge_e": -0.04}, "host_atoms_well_off_their_sites": 2, "over_the_lowest_form_eV": {"r²SCAN": 0.18}}, {"form": "C", "Ru_atom_farthest_off_a_site": {"height_A": 0.43, "neighbours_A": {"Ru": [2.43, 2.45, 2.46, 2.5, 2.6, 2.66, 2.74, 2.76, 2.86]}, "next_atom_beyond_those_A": 3.24, "Voronoi_volume_A3": 14.5, "from_the_nearest_Ru_site_A": 1.63, "Bader_charge_e": -0.01}, "host_atoms_well_off_their_sites": 3, "over_the_lowest_form_eV": {"r²SCAN": 0.55}}, {"form": "D", "Ru_atom_farthest_off_a_site": {"height_A": 0.18, "neighbours_A": {"Ru": [2.33, 2.36, 2.4, 2.56, 2.65, 2.68, 2.72, 2.81, 2.87, 2.9]}, "next_atom_beyond_those_A": 3.43, "Voronoi_volume_A3": 13.9, "from_the_nearest_Ru_site_A": 1.46, "Bader_charge_e": 0.01}, "host_atoms_well_off_their_sites": 2, "over_the_lowest_form_eV": {"r²SCAN": 0.62}}, {"form": "E", "Ru_atom_farthest_off_a_site": {"height_A": 0.26, "neighbours_A": {"Ru": [2.39, 2.41, 2.42, 2.45, 2.46, 2.47, 2.54, 2.87]}, "next_atom_beyond_those_A": 3.29, "Voronoi_volume_A3": 13.5, "from_the_nearest_Ru_site_A": 1.73, "Bader_charge_e": -0.01}, "host_atoms_well_off_their_sites": 2, "over_the_lowest_form_eV": {"r²SCAN": 1.04}}, {"form": "F", "Ru_atom_farthest_off_a_site": {"height_A": 0.42, "neighbours_A": {"Ru": [2.21, 2.3, 2.43, 2.44, 2.51, 2.72, 2.75, 2.8]}, "next_atom_beyond_those_A": 2.98, "Voronoi_volume_A3": 13.4, "from_the_nearest_Ru_site_A": 1.59, "Bader_charge_e": -0.02}, "host_atoms_well_off_their_sites": 1, "over_the_lowest_form_eV": {"r²SCAN": 1.23}}, {"form": "G", "Ru_atom_farthest_off_a_site": {"height_A": 0.14, "neighbours_A": {"Ru": [2.38, 2.46, 2.53, 2.55, 2.58, 2.63, 2.71, 2.82, 2.89, 2.99]}, "next_atom_beyond_those_A": 3.62, "Voronoi_volume_A3": 14.3, "from_the_nearest_Ru_site_A": 1.55, "Bader_charge_e": -0.02}, "host_atoms_well_off_their_sites": 5, "over_the_lowest_form_eV": {"r²SCAN": 1.29}}], "formation_energy_eV": {"r²SCAN": 1.77, "PBEsol": 1.76, "RPBE": 1.6}, "main_hops": [{"hop": 1, "between_forms": ["A", "A"], "atoms_that_move_A": [["Ru", 2.23], ["Ru", 2.15], ["Ru", 1.92]], "Ru_at_the_top": {"height_A": 0.39, "neighbours_A": {"Ru": [2.44, 2.53, 2.55, 2.63, 2.63, 2.65, 2.65, 2.71, 2.78]}, "next_atom_beyond_those_A": 3.12, "Voronoi_volume_A3": 14.3, "Bader_charge_e": -0.03}, "top_over_its_two_ends_eV": {"r²SCAN": [0.59, 0.59]}, "top_over_the_lowest_form_eV": {"r²SCAN": 0.59}}], "lowest_route_along_[-12-1-3]": {"hops_in_a_repeat": 1, "repeat_A": {"[-12-1-3]": 1.43, "normal to [-12-1-3]": 6.17}, "highest_hop": 1, "migration_barrier_eV": {"r²SCAN": 0.59, "PBEsol": 0.61, "RPBE": 0.54}}, "lowest_route_along_the_normal_to_[-12-1-3]": {"hops_in_a_repeat": 1, "repeat_A": {"[-12-1-3]": 1.43, "normal to [-12-1-3]": 6.17}, "highest_hop": 1, "migration_barrier_eV": {"r²SCAN": 0.59, "PBEsol": 0.61, "RPBE": 0.54}}}], "result": {"in the perfect crystal": {"carried_in_r²SCAN_by": "the Ru vacancy", "activation_energy_eV": {"r²SCAN": 5.27, "PBEsol": 5.57, "RPBE": 4.91}}, "along [-12-1-3]": {"carried_in_r²SCAN_by": "the Ru interstitial", "activation_energy_eV": {"r²SCAN": 2.37, "PBEsol": 2.37, "RPBE": 2.14}}, "along the normal to [-12-1-3]": {"carried_in_r²SCAN_by": "the Ru interstitial", "activation_energy_eV": {"r²SCAN": 2.37, "PBEsol": 2.37, "RPBE": 2.14}}, "easiest_direction_less_the_perfect_crystal_eV": {"r²SCAN": -2.9, "PBEsol": -3.2, "RPBE": -2.76}, "agreement": "The methods agree on the sign. In r²SCAN, PBEsol and RPBE the activation energy is lower along the boundary. They span 0.44 eV, or 14% of the largest.", "log10_rates": {"about": "The common logarithm of (kT/h) exp(−E/kT), per second, with that activation energy as E. The prefactor is assumed, and entropies and correlation are left out, so it may be off by a few powers of ten.", "at_100_C": {"easiest direction": {"r²SCAN": -19.1, "PBEsol": -19.1, "RPBE": -16.0, "spread": 3.1}, "perfect crystal": {"r²SCAN": -58.3, "PBEsol": -62.3, "RPBE": -53.4, "spread": 8.9}}, "at_400_C": {"easiest direction": {"r²SCAN": -4.6, "PBEsol": -4.6, "RPBE": -2.9, "spread": 1.7}, "perfect crystal": {"r²SCAN": -26.3, "PBEsol": -28.6, "RPBE": -23.6, "spread": 5.0}}}}, "structures": {"of": "the Ru interstitial, at the boundary, relaxed in r²SCAN", "cell_A": [[8.6692, 6.1701, 0.0], [-6.474, 6.1701, 0.0], [0.0, 0.0, 24.8674]], "boundary_at_z_A": 12.43, "symbols": "Ru Ru Ru Ru Ru Ru Ru Ru Ru Ru Ru Ru Ru Ru Ru Ru Ru Ru Ru Ru Ru Ru Ru Ru Ru Ru Ru Ru Ru Ru Ru Ru Ru Ru Ru Ru Ru Ru Ru Ru Ru Ru Ru Ru Ru Ru Ru Ru Ru Ru Ru Ru Ru Ru Ru Ru Ru Ru Ru Ru Ru Ru Ru Ru Ru Ru Ru Ru Ru Ru Ru Ru Ru Ru Ru Ru Ru Ru Ru Ru Ru Ru Ru Ru Ru Ru Ru Ru Ru Ru Ru Ru Ru Ru Ru Ru Ru Ru Ru Ru Ru Ru Ru Ru Ru Ru Ru Ru Ru Ru Ru Ru Ru Ru Ru Ru Ru Ru Ru Ru Ru Ru Ru Ru Ru Ru Ru Ru Ru Ru Ru Ru Ru Ru Ru Ru Ru Ru Ru Ru Ru Ru Ru Ru Ru Ru Ru Ru Ru Ru Ru Ru Ru Ru Ru Ru Ru Ru Ru Ru Ru Ru Ru Ru Ru Ru Ru Ru Ru", "lowest_form_A": [[4.06, 0.1, 0.57], [3.13, 2.56, 0.91], [-0.53, 4.72, 1.59], [0.55, 2.3, 1.69], [1.62, 5.29, 23.46], [2.69, 2.96, 23.52], [0.23, 3.25, 24.3], [1.37, 0.72, 24.65], [2.63, 6.27, 0.57], [1.7, 8.73, 0.91], [-1.96, 10.88, 1.59], [-0.88, 8.47, 1.69], [0.19, 11.46, 23.46], [1.26, 9.12, 23.52], [-1.19, 9.42, 24.3], [-0.06, 6.89, 24.65], [7.68, 6.27, 0.57], [6.75, 8.73, 0.91], [3.09, 10.88, 1.59], [4.17, 8.47, 1.69], [5.24, 11.46, 23.46], [6.31, 9.12, 23.52], [3.86, 9.42, 24.3], [4.99, 6.89, 24.65], [2.04, 4.41, 2.39], [2.36, 0.62, 2.5], [4.89, 0.36, 3.25], [3.81, 2.75, 3.46], [1.29, 2.46, 4.14], [0.2, 4.86, 4.24], [2.72, 4.57, 4.97], [3.08, 0.8, 5.11], [0.56, 0.5, 5.82], [-0.51, 2.93, 5.99], [2.02, 2.62, 6.7], [0.94, 5.03, 6.85], [3.47, 4.75, 7.59], [3.84, 0.97, 7.71], [1.28, 0.67, 8.38], [0.22, 3.09, 8.58], [2.79, 2.81, 9.23], [1.64, 5.19, 9.49], [-0.88, 4.89, 10.24], [4.58, 1.1, 10.28], [2.09, 0.8, 10.77], [0.96, 3.24, 11.03], [3.53, 2.95, 11.77], [2.24, 5.44, 12.19], [-0.48, 6.16, 12.98], [0.38, 3.77, 13.44], [4.07, 1.46, 14.09], [3.04, 3.89, 14.12], [1.58, 1.8, 15.19], [1.22, 5.59, 14.98], [-1.32, 5.83, 15.73], [-0.23, 3.44, 15.98], [2.32, 3.72, 16.65], [3.43, 1.31, 16.8], [0.86, 1.6, 17.57], [0.53, 5.39, 17.61], [3.06, 5.68, 18.33], [4.14, 3.26, 18.49], [1.6, 3.56, 19.21], [2.7, 1.14, 19.37], [0.16, 1.42, 20.12], [-0.2, 5.2, 20.22], [2.34, 5.5, 20.94], [3.42, 3.08, 21.05], [0.87, 3.37, 21.74], [2.01, 0.99, 22.0], [4.54, 1.28, 22.71], [-0.89, 5.06, 22.81], [0.61, 10.58, 2.39], [0.94, 6.79, 2.5], [3.47, 6.53, 3.25], [2.38, 8.92, 3.46], [-0.14, 8.62, 4.14], [-1.23, 11.03, 4.24], [1.3, 10.74, 4.97], [1.66, 6.97, 5.12], [-0.86, 6.68, 5.83], [-1.94, 9.1, 6.0], [0.59, 8.78, 6.71], [-0.49, 11.2, 6.86], [2.04, 10.92, 7.58], [2.41, 7.14, 7.73], [-0.11, 6.85, 8.44], [-1.2, 9.26, 8.57], [1.35, 8.97, 9.25], [0.21, 11.35, 9.49], [-2.33, 11.09, 10.22], [3.12, 7.29, 10.33], [0.61, 7.07, 11.0], [-0.43, 9.4, 11.05], [2.02, 9.1, 11.84], [0.7, 11.55, 12.18], [-1.88, 12.24, 13.01], [-0.96, 9.78, 13.36], [2.7, 7.61, 14.06], [1.62, 10.02, 14.12], [0.13, 7.95, 14.86], [-0.17, 11.71, 14.96], [-2.72, 11.98, 15.73], [-1.63, 9.59, 15.92], [0.9, 9.88, 16.62], [1.99, 7.48, 16.72], [-0.53, 7.78, 17.46], [-0.89, 11.54, 17.59], [1.63, 11.83, 18.32], [2.71, 9.41, 18.47], [0.18, 9.73, 19.19], [1.27, 7.31, 19.34], [-1.25, 7.59, 20.09], [-1.63, 11.38, 20.22], [0.9, 11.66, 20.93], [1.99, 9.25, 21.05], [-0.55, 9.54, 21.73], [0.58, 7.16, 21.98], [3.12, 7.45, 22.71], [-2.32, 11.23, 22.81], [5.66, 10.58, 2.39], [5.98, 6.79, 2.5], [8.51, 6.53, 3.24], [7.43, 8.92, 3.46], [4.91, 8.62, 4.15], [3.82, 11.03, 4.23], [6.35, 10.74, 4.97], [6.7, 6.97, 5.12], [4.18, 6.68, 5.84], [3.11, 9.09, 6.0], [5.64, 8.78, 6.71], [4.56, 11.19, 6.84], [7.1, 10.91, 7.59], [7.45, 7.14, 7.72], [4.93, 6.85, 8.45], [3.84, 9.26, 8.57], [6.4, 8.94, 9.27], [5.3, 11.29, 9.43], [2.73, 11.06, 10.2], [8.15, 7.28, 10.33], [5.64, 7.06, 11.02], [4.6, 9.4, 11.06], [7.06, 9.11, 11.86], [5.86, 11.62, 12.16], [3.06, 11.86, 12.81], [4.18, 9.67, 13.37], [7.81, 7.64, 14.03], [6.64, 10.04, 14.15], [5.21, 7.9, 14.88], [4.85, 11.7, 14.97], [2.33, 11.97, 15.71], [3.42, 9.58, 15.93], [5.92, 9.89, 16.62], [7.04, 7.48, 16.73], [4.52, 7.76, 17.45], [4.15, 11.54, 17.6], [6.68, 11.83, 18.33], [7.74, 9.43, 18.51], [5.22, 9.73, 19.19], [6.31, 7.31, 19.34], [3.79, 7.59, 20.09], [3.42, 11.37, 20.22], [5.95, 11.66, 20.94], [7.04, 9.25, 21.06], [4.49, 9.54, 21.73], [5.63, 7.16, 21.99], [8.16, 7.44, 22.72], [2.73, 11.23, 22.81], [1.7, 1.74, 12.89]], "top_of_the_easiest_route_A": [[4.06, 0.1, 0.57], [3.13, 2.56, 0.91], [-0.53, 4.72, 1.59], [0.55, 2.3, 1.69], [1.62, 5.29, 23.46], [2.69, 2.96, 23.52], [0.23, 3.25, 24.3], [1.37, 0.72, 24.65], [2.63, 6.27, 0.57], [1.7, 8.73, 0.91], [-1.96, 10.88, 1.59], [-0.88, 8.47, 1.69], [0.19, 11.46, 23.46], [1.26, 9.12, 23.52], [-1.19, 9.42, 24.3], [-0.06, 6.89, 24.65], [7.68, 6.27, 0.57], [6.75, 8.73, 0.91], [3.09, 10.88, 1.59], [4.17, 8.47, 1.69], [5.24, 11.46, 23.46], [6.31, 9.12, 23.52], [3.86, 9.42, 24.3], [4.99, 6.89, 24.65], [2.04, 4.41, 2.38], [2.36, 0.62, 2.5], [4.9, 0.36, 3.24], [3.82, 2.76, 3.46], [1.3, 2.46, 4.14], [0.2, 4.87, 4.22], [2.74, 4.58, 4.96], [3.09, 0.81, 5.12], [0.58, 0.52, 5.85], [-0.5, 2.94, 5.99], [2.04, 2.62, 6.7], [0.96, 5.04, 6.82], [3.51, 4.76, 7.57], [3.84, 0.98, 7.72], [1.33, 0.68, 8.48], [0.24, 3.1, 8.55], [2.8, 2.81, 9.24], [1.71, 5.2, 9.35], [-0.88, 4.96, 10.15], [4.56, 1.15, 10.32], [2.06, 0.95, 11.07], [0.96, 3.42, 10.93], [3.43, 2.99, 11.84], [2.37, 5.51, 12.08], [-0.37, 7.29, 12.81], [-0.15, 4.86, 12.83], [4.03, 1.54, 14.15], [2.96, 3.89, 14.13], [1.59, 1.62, 15.08], [1.21, 5.53, 15.0], [-1.31, 5.78, 15.69], [-0.23, 3.39, 15.86], [2.25, 3.7, 16.62], [3.42, 1.29, 16.79], [0.86, 1.59, 17.52], [0.5, 5.36, 17.59], [3.03, 5.65, 18.32], [4.11, 3.24, 18.5], [1.58, 3.54, 19.19], [2.68, 1.12, 19.36], [0.15, 1.41, 20.1], [-0.22, 5.19, 20.22], [2.32, 5.49, 20.94], [3.41, 3.07, 21.05], [0.86, 3.37, 21.74], [2.0, 0.99, 21.99], [4.54, 1.27, 22.72], [-0.9, 5.06, 22.81], [0.61, 10.58, 2.39], [0.94, 6.79, 2.5], [3.48, 6.53, 3.25], [2.4, 8.93, 3.47], [-0.12, 8.64, 4.14], [-1.22, 11.04, 4.24], [1.31, 10.75, 4.98], [1.67, 6.98, 5.11], [-0.85, 6.68, 5.81], [-1.92, 9.1, 5.99], [0.61, 8.81, 6.7], [-0.46, 11.22, 6.86], [2.07, 10.94, 7.6], [2.44, 7.17, 7.71], [-0.13, 6.85, 8.37], [-1.18, 9.28, 8.57], [1.38, 9.0, 9.26], [0.25, 11.37, 9.5], [-2.28, 11.09, 10.22], [3.2, 7.32, 10.29], [0.73, 7.02, 10.75], [-0.46, 9.36, 11.05], [1.96, 9.02, 11.86], [0.8, 11.53, 12.18], [-1.83, 12.3, 13.01], [-1.06, 9.84, 13.43], [2.64, 7.61, 14.05], [1.59, 10.02, 14.14], [0.11, 8.01, 15.03], [-0.21, 11.69, 15.02], [-2.76, 11.98, 15.74], [-1.71, 9.59, 15.96], [0.87, 9.86, 16.66], [1.96, 7.46, 16.73], [-0.56, 7.76, 17.5], [-0.92, 11.54, 17.61], [1.61, 11.82, 18.34], [2.69, 9.41, 18.49], [0.16, 9.72, 19.2], [1.25, 7.3, 19.35], [-1.27, 7.58, 20.1], [-1.64, 11.36, 20.23], [0.9, 11.66, 20.94], [1.98, 9.24, 21.05], [-0.56, 9.54, 21.74], [0.57, 7.16, 21.99], [3.11, 7.44, 22.72], [-2.32, 11.23, 22.82], [5.66, 10.58, 2.39], [5.99, 6.79, 2.5], [8.52, 6.53, 3.25], [7.44, 8.93, 3.46], [4.92, 8.64, 4.14], [3.83, 11.04, 4.24], [6.35, 10.75, 4.97], [6.72, 6.98, 5.12], [4.2, 6.69, 5.83], [3.13, 9.12, 6.0], [5.66, 8.8, 6.72], [4.57, 11.22, 6.87], [7.09, 10.93, 7.58], [7.48, 7.16, 7.74], [4.97, 6.87, 8.44], [3.87, 9.3, 8.59], [6.41, 8.98, 9.28], [5.27, 11.37, 9.53], [2.74, 11.07, 10.3], [8.18, 7.29, 10.35], [5.68, 7.05, 11.03], [4.62, 9.4, 11.11], [7.15, 9.15, 11.82], [6.03, 11.6, 12.18], [3.06, 12.16, 13.01], [4.08, 9.74, 13.35], [7.61, 7.53, 14.12], [6.59, 9.98, 14.12], [5.12, 7.9, 14.89], [4.85, 11.65, 14.99], [2.29, 11.94, 15.74], [3.39, 9.57, 15.95], [5.92, 9.86, 16.62], [7.01, 7.46, 16.73], [4.49, 7.76, 17.47], [4.13, 11.52, 17.6], [6.67, 11.81, 18.31], [7.74, 9.41, 18.45], [5.22, 9.72, 19.19], [6.3, 7.3, 19.35], [3.77, 7.58, 20.09], [3.41, 11.36, 20.22], [5.94, 11.65, 20.93], [7.03, 9.24, 21.04], [4.49, 9.54, 21.73], [5.62, 7.16, 21.98], [8.16, 7.44, 22.72], [2.73, 11.23, 22.82], [0.97, 2.47, 13.02]]}, "run_times": ["search for forms and paths on the learned potential PET-MAD, 2 runs (167 to 169 atoms): 981 to 2,541 s each on 16 vCPUs (AMD EPYC).", "r²SCAN relaxations of forms, paths and saddles in the DFT code, 19 runs (167 to 169 atoms): 178 to 4,952 s each on 16 vCPUs (AMD EPYC, Intel Xeon).", "search for forms and paths on the learned potential PET-MAD, 15 runs (95 to 169 atoms): 2 to 2,826 s each on 8 vCPUs (AMD EPYC, Intel Xeon).", "r²SCAN single point, with a search for lower electronic states, in the DFT code, 19 runs (167 to 169 atoms): 58 to 83 s each on one H100.", "PBEsol stresses of the perfect crystal, for its lattice, in the DFT code (2 atoms): 13 s on 16 vCPUs (AMD EPYC).", "PBEsol single point, with a search for lower electronic states, in the DFT code, 6 runs (167 to 169 atoms): 27 to 32 s each on one H100.", "RPBE stresses of the perfect crystal, for its lattice, in the DFT code (2 atoms): 13 s on 16 vCPUs (AMD EPYC).", "RPBE single point, with a search for lower electronic states, in the DFT code, 6 runs (167 to 169 atoms): 27 to 40 s each on one H100.", "r²SCAN single point, with a search for lower electronic states, in the DFT code (168 atoms): 60 s on one H200.", "PBEsol single point, with a search for lower electronic states, in the DFT code (168 atoms): 29 s on one H200.", "RPBE single point, with a search for lower electronic states, in the DFT code (168 atoms): 27 s on one H200.", "r²SCAN relaxations of forms, paths and saddles in the DFT code, 7 runs (95 to 97 atoms): 87 to 1,245 s each on 8 vCPUs (AMD EPYC).", "r²SCAN single point, with a search for lower electronic states, in the DFT code, 6 runs (95 to 97 atoms): 548 to 732 s each on 8 vCPUs (AMD EPYC).", "PBEsol single point, with a search for lower electronic states, in the DFT code, 4 runs (95 to 97 atoms): 238 to 396 s each on 8 vCPUs (AMD EPYC).", "RPBE single point, with a search for lower electronic states, in the DFT code, 4 runs (95 to 97 atoms): 251 to 418 s each on 8 vCPUs (AMD EPYC)."]}